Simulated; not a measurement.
{"formula": "La5Ni2As", "space_group": "I4/mcm", "property": "orbital make-up of the electronic states", "method": {"name": "r²SCAN, with Löwdin's projections of the states", "program": "our DFT code", "known_error": "In our tests on 61 crystals, our DFT code and VASP agreed within 0.05 eV on a centre and 1 point on a share nine times in ten, but another choice of orbitals often changes a share by 10 to 60% of itself, and typically moves a centre by 0.1 eV, or by 0.3 for an early metal's d and 0.7 for a metal's p."}, "notes": ["Our DFT code projects the states on free atoms' orbitals, made orthogonal by Löwdin's method, and our own script averages over energy, so counts and shares are approximate.", "A shell's centre is the mean energy of the middle 80% of its filled states, over all its element's atoms, and its marks are the means around their 10% and 90% points. Its count includes its share of the bonds, so a formally empty shell has one too.", "Energies are from the Fermi level, and states are counted down to −12 eV, or −17 for La 5d, As 4s and As 4p. A shell may have gaps between its marks, so its centre is a mean and needn't be a level. Weight in a distant band can pull a mark far out, and the centre too.", "Densities of states are of both spins, and are converged to about 5%, except beside narrow peaks and in dips. Those at the Fermi level are averaged over about 0.1 eV, so beside a steep edge they take in its tail.", "The rest of the states lies in shells that aren't named, such as most elements' outer s, or in no orbital, as between the atoms. Most metals' empty p shells aren't projected on, so their neighbours' counts and shares take in part of that weight.", "The d shell of La is wide enough to take in part of the neighbours' states, so its weight in the filled states and at the Fermi level can be too high.", "The f shell of La is empty in the free atom, so its count is mixed in from other states, and its weight in the filled states and at the Fermi level depends much on the projection."], "structure": {"cell": {"a": 8.076, "c": 13.015}, "sites": [["La", "4c", 0, 0, 0], ["La", "16l", 0.1597, 0.6597, 0.1406], ["Ni", "8h", 0.3757, 0.8757, 0], ["As", "4a", 0, 0, 0.25]], "relaxed_in": "r²SCAN", "starting_structure": "a guess, made by putting other elements into a structure that a learned potential had relaxed, and scaling its cell"}, "values": {"filled_shells": {"La 5d": {"electrons_per_atom": 2.3, "centre_eV": -1.78, "lower_mark_eV": -3.8, "upper_mark_eV": -0.3}, "La 4f": {"electrons_per_atom": 0.2, "centre_eV": -1.48, "lower_mark_eV": -3.0, "upper_mark_eV": -0.2}, "Ni 3d": {"electrons_per_atom": 8.8, "centre_eV": -2.02, "lower_mark_eV": -2.5, "upper_mark_eV": -1.5}, "As 4s": {"electrons_per_atom": 1.5, "centre_eV": -10.79, "lower_mark_eV": -10.9, "upper_mark_eV": -10.3}, "As 4p": {"electrons_per_atom": 3.8, "centre_eV": -2.91, "lower_mark_eV": -3.6, "upper_mark_eV": -1.7}}, "states_at_the_fermi_level_per_eV_per_atom": 0.99, "mean_states_per_eV_per_atom_in_ranges_from_the_fermi_level": {"−1.5 to 0 eV": 0.67, "−0.3 to 0 eV": 0.76, "0 to 0.3 eV": 1.33, "0 to 1.5 eV": 1.35}, "shares_at_the_fermi_level_percent": {"La 5d": 68, "Ni 3d": 12, "La 4f": 7, "As 4p": 2, "the rest": 11}, "states_at_the_fermi_level_per_eV_per_atom_of_its_element": {"La 5d": 1.08, "La 4f": 0.11, "Ni 3d": 0.47, "As 4s": 0.031, "As 4p": 0.16}}, "ground_state": {"method": "r²SCAN", "program": "our DFT code", "energy_above_hull_meV_per_atom": 75, "magnetic_order": "none"}, "notes_on_the_results": {"notes": ["Within 1.5 eV of the Fermi level the density of states, per eV and atom and averaged over about 0.1 eV, is highest (1.61) at +0.45 eV. Within 1.5 eV of the Fermi level it is lowest (0.041) at −1.40 eV."]}, "run_times": {"this_property": ["Our DFT code, r²SCAN single point with density of states (16 atoms, 6×6×6 k-mesh, 10×10×10 k-mesh for the density of states): 84 s on 16 vCPUs (Intel Xeon)."]}}